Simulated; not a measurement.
{"material": "Pnma SrRuO₃(010) on I-4 Hg₂GeSe₄(001)", "family": "metals on semiconductors and insulators", "design": {"substrate": "Hg2GeSe4", "film": "SrRuO3", "fit": 1}, "method": "One abrupt interface between two stoichiometric slabs in vacuum, at 0 K, with the film strained to the substrate. Indices are on the axes of each space group's standard setting. Each crystal was relaxed beforehand in r²SCAN+rVV10 in VASP. The learned potential PET-MAD ranked its faces and endings, and with D3 chose the arrangement, and but for magnetic metals and some other magnets set the film's thinning and inner displacements and each slab's far face, which DFT holds as they are. r²SCAN+rVV10 in our DFT code (PAW, 480 eV, dipole correction) relaxed up to 6 Å on each side of the interface, and the same atoms of each slab alone, for up to three pairs of endings. The values are those of the pair with the highest work of separation less the cost of its two cuts, which is the potential's less what the bare slabs gain in DFT. Band edges are those of the unstrained bulk crystals in HSE06, plus any spin–orbit shift from r²SCAN in VASP, lined up by the atoms' potentials in each slab's middle, and followed to the interface along any field there.", "check_against_measurements": {"summary": "The barriers were compared with published measurements on 249 pairs, whatever face was measured and with a pair's two barriers related by its measured gap, and were 0.45 eV off for electrons and 0.53 for holes (root mean square), with the largest misses on wide gaps. Their differences between two substrates under one metal beat predicting none, though for electrons only narrowly without the gaps of over 5 eV, but those between two metals on one substrate didn't: they were 0.44 eV off against 0.38, though 70% of those measured at 0.2 eV or more had the right sign. The works were compared with those of 62 pairs, mostly from liquid drops on ceramics or glass and then raised by 28% (the median by which the solid metals' calculated surface energies exceed their liquids' measured surface tensions), and were 0.76 J/m² too high on average, most of all on nitrides, SiC and diamond, and their differences were worse than predicting none (1.04 against 0.54 J/m²). The dipole is unchecked. Where two metals' barriers were calculated to differ by 0.65 eV or more, the measured difference was typically a third of that, so a ranking of metals is the calculation's, and may not hold in real contacts. The 25 electron barriers that were calculated at 0.6 eV or less, with 1.5 eV or more for holes, were 0.5 eV too low on average. About a fifth of the library was added after this comparison: most of its magnets, ordered alloys and semimetals, every crystal of over 24 atoms, and those with Pr, Nd or a noble gas. Eleven electron barriers with those metals, seven of them Cr's, were then 0.77 eV off, or 0.43 without Cr on BN, which was 2.2 eV too low. Three more were stopped unfinished.", "properties": {"electron barrier": {"bar": "missed, with an error in a change of substrate of 0.63 eV, against a bar of 0.40 and 1.31 for predicting no change", "least_change_taken_as_resolved": "0.65 eV"}, "hole barrier": {"bar": "missed, with an error in a change of substrate of 0.80 eV, against a bar of 0.40 and 1.71 for predicting no change", "least_change_taken_as_resolved": "0.8 eV"}}, "failed": {"a barrier's change between two metals on one substrate": "an error of 0.44 eV, against a bar of 0.40 and 0.38 for predicting no change", "work of separation": "an error in a change of 1.04 J/m², against a bar of 0.45 and 0.54 for predicting no change"}}, "known_limit": "Against measurements of liquid metals on crystals with a gap, this method's works of separation did worse than predicting no change. They are those of ideal, clean faces, and can be many times the measured ones, above all on diamond, SiC and nitrides. Our DFT code often warns that a k-mesh, which is shifted off Γ, lacks the crystal's symmetry. For 107 bulk crystals with that warning, the HSE06 gaps were within 0.1 eV of VASP's. Its effect on the slabs is untested.", "warnings": ["Nothing tests how far the two crystals would react in time, or whether this interface could be grown. Other faces, endings or oxygen contents can give very different values."], "caution": "Some of these results are doubtful; see the notes after them.", "substrate": {"formula": "Hg2GeSe4", "space_group": "I-4", "lattice_lengths_A": [5.728, 5.728, 11.331], "face": "(001)", "cells_in_the_ending": 2, "outer_planes_before_relaxing": "Hg, Se₄ at 1.3 Å, Hg₂Ge₂ at 2.8 Å", "on_the_relaxed_bare_face": "each element's outermost atom lies at a depth of 0.0 Å for Hg, 0.1 Å for Se and 1.6 Å for Ge", "hse06_gap_eV": 1.12, "r2scan_rvv10_gap_without_spin_orbit_coupling_eV": 0.77, "spin_orbit_coupling_included": true, "bare_ionisation_energy_eV": 5.75, "bare_electron_affinity_eV": 4.63}, "film": {"formula": "SrRuO3", "space_group": "Pnma", "lattice_lengths_A": [5.531, 7.848, 5.568], "face": "(010)", "cells_in_the_ending": 1, "outer_planes_before_relaxing": "Ru₂O₂, O₂ at 0.5 Å, Sr₂O₂ at 2.2 Å", "on_the_relaxed_bare_face": "each element's outermost atom lies at a depth of 0.0 Å for O, 0.2 Å for Ru and 2.0 Å for Sr", "note": "The lattice lengths are the unstrained crystal's, and the bare levels the strained film's.", "bare_work_function_eV": 4.97}, "fit": "2 cells of SrRuO₃(010) on 2 of Hg₂GeSe₄(001), with [100] along [010], in 65.6 Å² and 116 atoms; the film is strained by +3.5% and +2.9% in the plane and −3.5% along its normal", "values": {"electron_barrier_eV": -0.05, "hole_barrier_eV": 1.17, "work_of_separation_J_per_m2": 1.12, "shortest_distance_across_A": 2.24, "interface_dipole_eV": 0.39}, "standard_errors": {"electron_barrier_eV": 0.2, "hole_barrier_eV": 0.2, "interface_dipole_eV": 0.2}, "definitions": {"electron_barrier_eV": "The substrate's conduction edge less the Fermi level.", "hole_barrier_eV": "The Fermi level less the substrate's valence edge.", "work_of_separation_J_per_m2": "The energy to part the interface into two relaxed slabs, with the film still strained.", "shortest_distance_across_A": "The shortest distance between an atom of the substrate and one of the film.", "interface_dipole_eV": "How far joining raises the film's levels against the substrate's, from where a common vacuum level puts them.", "standard_errors": "Rough allowances for tied endings, a field in a slab, charge in r²SCAN's bands or a semimetal's gap on the k-mesh. They aren't statistical, and leave out the method's own error."}, "search": ["the learned potential PET-MAD, with D3's dispersion, relaxed 32 placings of 2 pairs of endings, and has a work of separation of 1.08 J/m² for this one", "Hg₂GeSe₄(001) is made neutral by a partly filled outer plane, and ends, before relaxing and in 2 cells of its face, in Hg, Se₄ at 1.3 Å, Hg₂Ge₂ at 2.8 Å", "SrRuO₃ ends, before relaxing and in one cell of its face, in Ru₂O₂, O₂ at 0.5 Å, Sr₂O₂ at 2.2 Å", "in the search, ferromagnetic SrRuO₃ kept its bulk's structure throughout"], "other_endings": ["in the same DFT with SrRuO₃ ending in Sr₂O₂, Ru₂O₂ at 1.8 Å, O₂ at 2.2 Å, which ranks 0.46 J/m² behind: electron barrier −0.28 eV, hole barrier 1.40 eV, dipole −1.95 eV and work of separation 0.59 J/m², with a bare work function of 2.40 eV for SrRuO₃ and O–Hg nearest across (its joined cell's furthest atom, of Hg, moved 0.63 Å; less sure, for charge in r²SCAN's own bands and a negative barrier)"], "bonding": "shortest distance across 2.24 Å (O–Hg, the film's atom first); contacts within 1.17 times their covalent radii and 0.7 Å of both atoms' shortest: O–Hg 1.5 per nm² at 2.24 Å, Ru–Se 6.1 per nm² at 2.45–2.53 Å", "structure": {"cell_A": [[0.0, 5.728, 0.0], [-11.456, 0.0, 0.0], [0.0, 0.0, 46.08]], "symbols": "Hg Se Se Se Se Hg Ge Hg Ge Se Se Se Se Hg Hg Se Se Se Se Hg Ge Hg Ge Se Se Se Se Hg Hg Se Se Se Se Hg Ge Hg Ge Se Se Se Se Hg Hg Se Se Se Se Hg Ge Hg Ge Se Se Se Se Hg Sr Sr O O O O Ru Ru O O Sr Sr O O O O Ru Ru O O Sr Sr O O O O Ru Ru O O Sr Sr O O O O Ru Ru O O Sr Sr O O O O Ru Ru O O Sr Sr O O O O Ru Ru O O", "substrate_atoms": 56, "positions_from_the_learned_potential_A": [[-2.87, 0.0, 6.99], [-1.01, 4.12, 7.24], [-10.27, 1.37, 7.12], [-6.92, 4.37, 7.11], [-4.73, 1.61, 7.24], [-8.59, 2.87, 8.47], [-11.28, 0.02, 8.68], [-2.87, 2.87, 8.98], [-5.91, 5.71, 8.68], [-9.91, 4.57, 10.2], [-1.43, 1.02, 10.2], [-4.31, 4.71, 10.2], [-7.27, 1.16, 10.2], [-0.0, 2.86, 11.53], [-5.73, 2.86, 11.53], [-9.68, 1.37, 12.87], [-7.5, 4.36, 12.87], [-3.95, 1.37, 12.87], [-1.78, 4.36, 12.87], [-5.73, 5.73, 14.36], [-8.59, 2.86, 14.36], [-0.0, 5.73, 14.36], [-2.86, 2.86, 14.36], [-7.1, 1.78, 15.86], [-10.09, 3.95, 15.86], [-1.37, 1.78, 15.86], [-4.36, 3.95, 15.86], [-8.59, 5.73, 17.2], [-2.86, 5.73, 17.2], [-6.82, 4.23, 18.54], [-4.64, 1.5, 18.54], [-1.09, 4.23, 18.54], [-10.37, 1.5, 18.54], [-2.86, 2.86, 20.03], [-5.73, 5.73, 20.03], [-8.59, 2.86, 20.03], [-0.0, 5.73, 20.03], [-4.23, 4.64, 21.52], [-7.22, 1.09, 21.52], [-9.96, 4.64, 21.52], [-1.5, 1.09, 21.52], [-5.77, 2.9, 22.82], [-0.02, 2.89, 22.79], [-3.95, 1.46, 24.19], [-1.76, 4.27, 24.29], [-9.66, 1.43, 24.15], [-7.41, 4.36, 24.28], [-0.06, 0.21, 25.51], [-2.89, 2.84, 25.86], [-5.42, 0.08, 25.81], [-8.49, 2.86, 25.73], [-2.03, 1.04, 27.17], [-4.67, 3.71, 27.16], [-7.62, 1.09, 27.14], [-10.22, 3.87, 27.06], [-10.31, 1.32, 27.97], [-7.34, 4.05, 39.09], [-10.17, 1.19, 39.09], [-7.0, 1.34, 39.09], [-4.77, 4.2, 39.09], [-8.92, 2.58, 37.41], [-8.59, 5.44, 37.41], [-10.19, 4.18, 37.2], [-7.32, 1.32, 37.2], [-5.72, 0.05, 36.98], [-6.06, 2.91, 36.98], [-7.3, 4.31, 35.3], [-4.48, 1.44, 35.3], [-7.64, 1.29, 35.3], [-9.87, 4.16, 35.3], [-6.06, 2.91, 33.63], [-5.72, 0.05, 33.63], [-7.32, 1.32, 33.41], [-10.19, 4.18, 33.41], [-8.59, 5.44, 33.19], [-8.92, 2.58, 33.19], [-7.34, 4.05, 31.52], [-10.17, 1.19, 31.52], [-7.0, 1.34, 31.52], [-4.77, 4.2, 31.52], [-8.92, 2.58, 29.84], [-8.59, 5.44, 29.84], [-10.19, 4.18, 29.63], [-7.32, 1.32, 29.63], [-5.72, 0.05, 29.41], [-6.06, 2.91, 29.41], [-1.61, 4.05, 39.09], [-4.44, 1.19, 39.09], [-1.28, 1.34, 39.09], [-10.5, 4.2, 39.09], [-3.19, 2.58, 37.41], [-2.86, 5.44, 37.41], [-4.46, 4.18, 37.2], [-1.59, 1.32, 37.2], [-11.45, 0.05, 36.98], [-0.33, 2.91, 36.98], [-1.57, 4.31, 35.3], [-10.2, 1.44, 35.3], [-1.91, 1.29, 35.3], [-4.14, 4.16, 35.3], [-0.33, 2.91, 33.63], [-11.45, 0.05, 33.63], [-1.59, 1.32, 33.41], [-4.46, 4.18, 33.41], [-2.86, 5.44, 33.19], [-3.19, 2.58, 33.19], [-1.61, 4.05, 31.52], [-4.44, 1.19, 31.52], [-1.28, 1.34, 31.52], [-10.5, 4.2, 31.52], [-3.19, 2.58, 29.84], [-2.86, 5.44, 29.84], [-4.46, 4.18, 29.63], [-1.59, 1.32, 29.63], [-11.45, 0.05, 29.41], [-0.33, 2.91, 29.41]], "relaxed_positions_A": [[-2.87, 0.0, 6.99], [-1.01, 4.12, 7.24], [-10.27, 1.37, 7.12], [-6.92, 4.37, 7.11], [-4.73, 1.61, 7.24], [-8.59, 2.87, 8.47], [-11.28, 0.02, 8.68], [-2.87, 2.87, 8.98], [-5.91, 5.71, 8.68], [-9.91, 4.57, 10.2], [-1.43, 1.02, 10.2], [-4.31, 4.71, 10.2], [-7.27, 1.16, 10.2], [0.0, 2.86, 11.53], [-5.73, 2.86, 11.53], [-9.68, 1.37, 12.87], [-7.5, 4.36, 12.87], [-3.95, 1.37, 12.87], [-1.78, 4.36, 12.87], [-5.73, 5.73, 14.36], [-8.59, 2.86, 14.36], [0.0, 5.73, 14.36], [-2.86, 2.86, 14.36], [-7.1, 1.78, 15.86], [-10.09, 3.95, 15.86], [-1.37, 1.78, 15.86], [-4.36, 3.95, 15.86], [-8.59, 5.73, 17.2], [-2.86, 5.73, 17.2], [-6.82, 4.23, 18.54], [-4.64, 1.5, 18.54], [-1.09, 4.23, 18.54], [-10.37, 1.5, 18.54], [-2.86, 2.86, 20.03], [-5.73, 5.73, 20.03], [-8.59, 2.86, 20.03], [0.0, 5.73, 20.03], [-4.23, 4.64, 21.52], [-7.22, 1.09, 21.52], [-9.96, 4.64, 21.52], [-1.5, 1.09, 21.52], [-5.79, 2.91, 22.83], [-0.02, 2.89, 22.83], [-3.96, 1.47, 24.13], [-1.78, 4.3, 24.25], [-9.65, 1.43, 24.13], [-7.45, 4.4, 24.24], [-0.06, 0.23, 25.52], [-2.89, 2.84, 25.8], [-5.4, 0.04, 25.74], [-8.51, 2.9, 25.69], [-2.07, 1.04, 27.12], [-4.68, 3.69, 27.12], [-7.53, 1.18, 27.07], [-10.28, 3.79, 27.03], [-10.19, 1.17, 27.96], [-7.29, 4.07, 39.1], [-10.12, 1.2, 39.1], [-6.95, 1.35, 39.1], [-4.72, 4.21, 39.1], [-8.87, 2.59, 37.42], [-8.54, 5.46, 37.42], [-10.13, 4.19, 37.21], [-7.27, 1.33, 37.21], [-5.67, 0.07, 36.99], [-6.0, 2.93, 36.99], [-7.25, 4.32, 35.31], [-4.43, 1.46, 35.31], [-7.59, 1.31, 35.31], [-9.82, 4.17, 35.31], [-5.95, 2.88, 33.59], [-5.73, 0.01, 33.7], [-7.27, 1.34, 33.38], [-10.12, 4.21, 33.38], [-8.59, 5.52, 33.21], [-8.81, 2.66, 33.14], [-7.28, 4.18, 31.36], [-10.15, 1.24, 31.43], [-6.94, 1.15, 31.5], [-4.73, 4.39, 31.5], [-8.71, 2.67, 29.85], [-8.71, 5.59, 29.7], [-10.11, 4.12, 29.53], [-7.19, 1.33, 29.53], [-5.8, -0.06, 29.37], [-5.86, 2.79, 29.7], [-1.56, 4.07, 39.1], [-4.39, 1.2, 39.1], [-1.23, 1.35, 39.1], [-10.45, 4.21, 39.1], [-3.14, 2.59, 37.42], [-2.81, 5.46, 37.42], [-4.41, 4.19, 37.21], [-1.54, 1.33, 37.21], [-11.4, 0.07, 36.99], [-0.28, 2.93, 36.99], [-1.52, 4.32, 35.31], [-10.15, 1.46, 35.31], [-1.86, 1.31, 35.31], [-4.09, 4.17, 35.31], [-0.21, 2.87, 33.61], [-11.46, 0.02, 33.66], [-1.55, 1.35, 33.37], [-4.4, 4.23, 33.37], [-2.85, 5.52, 33.21], [-3.09, 2.67, 33.15], [-1.53, 4.18, 31.36], [-4.41, 1.28, 31.37], [-1.23, 1.28, 31.49], [-10.47, 4.36, 31.48], [-3.0, 2.76, 29.84], [-2.94, 5.59, 29.77], [-4.42, 4.19, 29.53], [-1.63, 1.34, 29.52], [-11.5, -0.0, 29.35], [-0.09, 2.77, 29.56]], "largest_force_eV_per_A": 0.06}, "notes_on_the_results": {"warnings": ["Hg₂GeSe₄'s bare levels, and so the dipole, are those of its partly filled plane, and may be far from a real surface's. So may the line-up, where the crystals hardly bond.", "The Fermi level has reached r²SCAN's own conduction band, whose carriers hold it back, so the barriers are less sure. The edges are read just behind the relaxed atoms.", "A negative barrier's size isn't reliable, since the edges were corrected after the charge had settled, and the k-mesh misses the band's extremum. It means that there is little or no barrier, and that the other is about the gap.", "The joined cell has rearranged, moving an atom of Hg in Hg₂GeSe₄ by 2.1 Å, and another search could end elsewhere."]}, "run_times": ["structure search with the learned potential PET-MAD and D3 (116 atoms): 348 s on 16 vCPUs (AMD EPYC).", "r²SCAN+rVV10 potentials and edges of a bulk crystal in our DFT code (7 atoms): 12 s on 16 vCPUs (AMD EPYC).", "HSE06 band edges of a bulk crystal in our DFT code (7 atoms): 19 s on 16 vCPUs (AMD EPYC).", "r²SCAN+rVV10 relaxation of a slab in our DFT code, 6 runs (56 to 116 atoms): 140 to 3,875 s each on 16 vCPUs (AMD EPYC, Intel Xeon).", "r²SCAN+rVV10 single point of a slab in our DFT code, 2 runs (116 atoms): 381 to 759 s each on 60 vCPUs (AMD EPYC, Intel Xeon).", "r²SCAN+rVV10 single point of a slab in our DFT code, 3 runs (56 to 60 atoms): 92 to 152 s each on 16 vCPUs (AMD EPYC)."]}